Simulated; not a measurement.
{"material": "P-3m1 Ag₂F(01-11) on Fm-3m NaH(100)", "family": "metals on semiconductors and insulators", "design": {"substrate": "NaH", "film": "Ag2F", "fit": 1}, "method": "One abrupt interface between two stoichiometric slabs in vacuum, at 0 K, with the film strained to the substrate. Indices are on the axes of each space group's standard setting. Each crystal was relaxed beforehand in r²SCAN+rVV10 in VASP. The learned potential PET-MAD ranked its faces and endings, and with D3 chose the arrangement, and but for magnetic metals and some other magnets set the film's thinning and inner displacements and each slab's far face, which DFT holds as they are. r²SCAN+rVV10 in our DFT code (PAW, 480 eV, dipole correction) relaxed up to 6 Å on each side of the interface, and the same atoms of each slab alone, for up to three pairs of endings. The values are those of the pair with the highest work of separation less the cost of its two cuts, which is the potential's less what the bare slabs gain in DFT. Band edges are those of the unstrained bulk crystals in HSE06, plus any spin–orbit shift from r²SCAN in VASP, lined up by the atoms' potentials in each slab's middle, and followed to the interface along any field there.", "check_against_measurements": {"summary": "The barriers were compared with published measurements on 249 pairs, whatever face was measured and with a pair's two barriers related by its measured gap, and were 0.45 eV off for electrons and 0.53 for holes (root mean square), with the largest misses on wide gaps. Their differences between two substrates under one metal beat predicting none, though for electrons only narrowly without the gaps of over 5 eV, but those between two metals on one substrate didn't: they were 0.44 eV off against 0.38, though 70% of those measured at 0.2 eV or more had the right sign. The works were compared with those of 62 pairs, mostly from liquid drops on ceramics or glass and then raised by 28% (the median by which the solid metals' calculated surface energies exceed their liquids' measured surface tensions), and were 0.76 J/m² too high on average, most of all on nitrides, SiC and diamond, and their differences were worse than predicting none (1.04 against 0.54 J/m²). The dipole is unchecked. Where two metals' barriers were calculated to differ by 0.65 eV or more, the measured difference was typically a third of that, so a ranking of metals is the calculation's, and may not hold in real contacts. The 25 electron barriers that were calculated at 0.6 eV or less, with 1.5 eV or more for holes, were 0.5 eV too low on average. About a fifth of the library was added after this comparison: most of its magnets, ordered alloys and semimetals, every crystal of over 24 atoms, and those with Pr, Nd or a noble gas. Eleven electron barriers with those metals, seven of them Cr's, were then 0.77 eV off, or 0.43 without Cr on BN, which was 2.2 eV too low. Three more were stopped unfinished.", "properties": {"electron barrier": {"bar": "missed, with an error in a change of substrate of 0.63 eV, against a bar of 0.40 and 1.31 for predicting no change", "least_change_taken_as_resolved": "0.65 eV"}, "hole barrier": {"bar": "missed, with an error in a change of substrate of 0.80 eV, against a bar of 0.40 and 1.71 for predicting no change", "least_change_taken_as_resolved": "0.8 eV"}}, "failed": {"a barrier's change between two metals on one substrate": "an error of 0.44 eV, against a bar of 0.40 and 0.38 for predicting no change", "work of separation": "an error in a change of 1.04 J/m², against a bar of 0.45 and 0.54 for predicting no change"}}, "known_limit": "Against measurements of liquid metals on crystals with a gap, this method's works of separation did worse than predicting no change. They are those of ideal, clean faces, and can be many times the measured ones, above all on diamond, SiC and nitrides. Our DFT code often warns that a k-mesh, which is shifted off Γ, lacks the crystal's symmetry. For 107 bulk crystals with that warning, the HSE06 gaps were within 0.1 eV of VASP's. Its effect on the slabs is untested.", "warnings": ["Nothing tests how far the two crystals would react in time, or whether this interface could be grown. Other faces, endings or oxygen contents can give very different values."], "substrate": {"formula": "NaH", "space_group": "Fm-3m", "lattice_lengths_A": [4.759, 4.759, 4.759], "face": "(100)", "cells_in_the_ending": 1, "outer_planes_before_relaxing": "NaH, NaH at 2.4 Å", "on_the_relaxed_bare_face": "each element's outermost atom lies at a depth of 0.0 Å for H and 0.0 Å for Na", "hse06_gap_eV": 4.9, "r2scan_rvv10_gap_without_spin_orbit_coupling_eV": 4.4, "spin_orbit_coupling_included": false, "bare_ionisation_energy_eV": 5.02, "bare_electron_affinity_eV": 0.12}, "film": {"formula": "Ag2F", "space_group": "P-3m1", "lattice_lengths_A": [2.97, 2.97, 5.714], "face": "(01-11)", "cells_in_the_ending": 1, "outer_planes_before_relaxing": "Ag₂F, Ag₂F at 2.4 Å", "on_the_relaxed_bare_face": "each element's outermost atom lies at a depth of 0.0 Å for F and 0.3 Å for Ag", "note": "The lattice lengths are the unstrained crystal's, and the bare levels the strained film's.", "bare_work_function_eV": 4.76}, "fit": "5 cells of Ag₂F(01-11) on 8 of NaH(100), with [10-1-1] along [01-3], in 90.6 Å² and 203 atoms; the film is strained by +1.4% and −3.9% in the plane and +2.6% along its normal", "values": {"electron_barrier_eV": 2.84, "hole_barrier_eV": 2.05, "work_of_separation_J_per_m2": 0.76, "shortest_distance_across_A": 1.82, "interface_dipole_eV": 1.8}, "standard_errors": {}, "definitions": {"electron_barrier_eV": "The substrate's conduction edge less the Fermi level.", "hole_barrier_eV": "The Fermi level less the substrate's valence edge.", "work_of_separation_J_per_m2": "The energy to part the interface into two relaxed slabs, with the film still strained.", "shortest_distance_across_A": "The shortest distance between an atom of the substrate and one of the film.", "interface_dipole_eV": "How far joining raises the film's levels against the substrate's, from where a common vacuum level puts them."}, "search": ["the learned potential PET-MAD, with D3's dispersion, relaxed 32 placings, and has a work of separation of 0.95 J/m² for this one", "NaH ends, before relaxing and in one cell of its face, in NaH, NaH at 2.4 Å", "Ag₂F ends, before relaxing and in one cell of its face, in Ag₂F, Ag₂F at 2.4 Å"], "other_endings": [], "bonding": "shortest distance across 1.82 Å (Ag–H, the film's atom first); contacts within 1.17 times their covalent radii and 0.7 Å of both atoms' shortest: Ag–H 4.4 per nm² at 1.82–1.90 Å, F–Na 9.9 per nm² at 2.17–2.58 Å, Ag–Na 6.6 per nm² at 2.79–3.19 Å", "structure": {"cell_A": [[3.365, 6.73, 0.0], [-10.095, 6.73, 0.0], [0.0, 0.0, 43.2]], "symbols": "Na H Na H Na H Na H Na H Na H Na H Na H Na H Na H Na H Na H Na H Na H Na H Na H Na H Na H Na H Na H Na H Na H Na H Na H Na H Na H Na H Na H Na H Na H Na H Na H Na H Na H Na H Na H Na H Na H Na H Na H Na H Na H Na H Na H Na H Na H Na H Na H Na H Na H Na H Na H Na H Na H Na H Na H Na H Na H Na H Na H Na H Na H Na H Na H Ag F Ag Ag F Ag Ag F Ag Ag F Ag Ag F Ag Ag F Ag Ag F Ag Ag F Ag Ag F Ag Ag F Ag Ag F Ag Ag F Ag Ag F Ag Ag F Ag Ag F Ag Ag F Ag Ag F Ag Ag F Ag Ag F Ag Ag F Ag Ag F Ag Ag F Ag Ag F Ag Ag F Ag Ag F Ag", "substrate_atoms": 128, "positions_from_the_learned_potential_A": [[-5.05, 8.41, 7.0], [-6.73, 6.73, 6.98], [-3.36, 10.1, 9.37], [-5.04, 8.42, 9.37], [-5.05, 8.41, 11.74], [-6.73, 10.1, 11.74], [-6.73, 6.73, 14.12], [-5.05, 8.41, 14.12], [-5.05, 8.41, 16.5], [-3.37, 6.73, 16.5], [-6.73, 6.73, 18.88], [-5.05, 8.41, 18.88], [-5.06, 8.42, 21.24], [-6.74, 6.73, 21.18], [-6.8, 6.78, 23.6], [-5.39, 8.42, 23.34], [-5.05, 11.78, 7.0], [-6.73, 10.1, 6.98], [-6.72, 6.74, 9.37], [-5.04, 11.78, 9.37], [-5.05, 11.78, 11.74], [-10.1, 6.73, 11.74], [-6.73, 10.1, 14.12], [-5.05, 11.78, 14.12], [-5.05, 11.78, 16.5], [-3.37, 10.1, 16.5], [-6.73, 10.1, 18.88], [-5.05, 11.78, 18.88], [-5.06, 11.78, 21.23], [-6.81, 10.14, 21.25], [-6.63, 10.18, 23.76], [-5.05, 12.0, 23.37], [-1.68, 5.05, 7.0], [-3.37, 3.37, 6.98], [0.01, 6.74, 9.37], [-1.68, 5.05, 9.37], [-1.68, 5.05, 11.74], [-3.37, 6.73, 11.74], [-3.37, 3.37, 14.12], [-1.68, 5.05, 14.12], [-1.68, 5.05, 16.5], [-0.0, 3.37, 16.5], [-3.37, 3.37, 18.88], [-1.68, 5.05, 18.88], [-1.68, 5.04, 21.22], [-3.4, 3.39, 21.34], [-2.92, 3.51, 23.95], [-1.4, 5.06, 23.32], [-1.68, 8.41, 7.0], [-3.37, 6.73, 6.98], [-3.36, 3.37, 9.37], [-1.68, 8.42, 9.37], [-1.68, 8.41, 11.74], [-3.37, 10.1, 11.74], [-3.37, 6.73, 14.12], [-1.68, 8.41, 14.12], [-1.68, 8.41, 16.5], [-0.0, 6.73, 16.5], [-3.37, 6.73, 18.88], [-1.68, 8.41, 18.88], [-1.66, 8.42, 21.29], [-3.37, 6.74, 21.34], [-3.38, 6.75, 23.88], [-1.36, 8.26, 24.3], [-5.05, 5.05, 7.0], [-3.37, 10.1, 6.98], [-3.36, 6.74, 9.37], [-5.04, 5.05, 9.37], [-5.05, 5.05, 11.74], [-6.73, 6.73, 11.74], [-3.37, 10.1, 14.12], [-5.05, 5.05, 14.12], [-5.05, 5.05, 16.5], [-3.37, 3.37, 16.5], [-3.37, 10.1, 18.88], [-5.05, 5.05, 18.88], [-5.07, 5.03, 21.3], [-3.33, 10.07, 21.32], [-3.87, 10.04, 24.03], [-5.25, 5.19, 24.22], [-8.41, 8.41, 7.0], [-0.0, 0.0, 6.98], [-6.72, 10.1, 9.37], [-8.41, 8.42, 9.37], [-8.41, 8.41, 11.74], [-0.0, 3.37, 11.74], [0.0, 0.0, 14.12], [-8.41, 8.41, 14.12], [-8.41, 8.41, 16.5], [-6.73, 6.73, 16.5], [0.0, 0.0, 18.88], [-8.41, 8.41, 18.88], [-8.41, 8.4, 21.18], [-10.09, 6.73, 21.2], [-10.08, 6.72, 23.81], [-8.47, 8.6, 24.3], [1.68, 5.05, 7.0], [-0.0, 3.37, 6.98], [-10.09, 6.74, 9.37], [1.69, 5.05, 9.37], [1.68, 5.05, 11.74], [-0.0, 6.73, 11.74], [0.0, 3.37, 14.12], [1.68, 5.05, 14.12], [1.68, 5.05, 16.5], [-6.73, 10.1, 16.5], [0.0, 3.37, 18.88], [1.68, 5.05, 18.88], [1.69, 5.05, 21.19], [0.08, 3.33, 21.26], [-0.13, 3.28, 23.76], [1.75, 4.9, 24.27], [-1.68, 1.68, 7.0], [-0.0, 6.73, 6.98], [0.01, 3.37, 9.37], [-1.68, 1.69, 9.37], [-1.68, 1.68, 11.74], [-3.37, 3.37, 11.74], [0.0, 6.73, 14.12], [-1.68, 1.68, 14.12], [-1.68, 1.68, 16.5], [3.37, 6.73, 16.5], [0.0, 6.73, 18.88], [-1.68, 1.68, 18.88], [-1.67, 1.67, 21.24], [0.01, 6.73, 21.18], [0.09, 6.62, 23.58], [-1.67, 1.43, 23.39], [-6.23, 10.34, 35.9], [1.55, 4.14, 36.22], [0.59, 1.98, 35.88], [-7.55, 11.36, 33.52], [-8.51, 9.2, 33.53], [-0.77, 2.97, 33.5], [-7.66, 9.65, 31.16], [0.11, 3.41, 31.12], [-0.87, 1.21, 31.08], [0.94, 3.86, 28.56], [0.03, 1.68, 28.35], [-6.47, 10.28, 28.52], [-8.78, 8.79, 26.1], [-10.03, 6.72, 25.97], [2.1, 4.71, 26.09], [2.52, 6.3, 35.9], [0.2, 6.83, 36.22], [-0.76, 4.67, 35.88], [1.2, 7.33, 33.52], [0.24, 5.16, 33.53], [-2.12, 5.67, 33.5], [1.09, 5.61, 31.16], [-1.23, 6.1, 31.12], [-2.21, 3.9, 31.08], [-0.35, 6.6, 28.69], [-1.4, 4.4, 28.63], [2.39, 6.2, 28.68], [-0.58, 5.09, 26.33], [-1.37, 2.96, 25.61], [1.17, 7.43, 26.38], [-2.19, 2.26, 35.9], [-1.14, 9.52, 36.22], [-2.1, 7.36, 35.88], [-3.52, 3.29, 33.52], [-1.11, 7.85, 33.53], [-3.46, 8.36, 33.5], [-0.26, 8.31, 31.16], [-2.58, 8.8, 31.12], [-3.56, 6.59, 31.08], [-1.62, 9.24, 28.89], [-2.64, 7.15, 28.18], [-2.21, 2.16, 28.81], [-1.54, 7.73, 25.99], [-2.81, 5.37, 25.58], [-3.58, 3.29, 26.67], [-3.54, 4.95, 35.9], [-5.86, 5.48, 36.22], [-3.45, 10.05, 35.88], [-4.86, 5.98, 33.52], [-2.46, 10.54, 33.53], [-4.81, 11.05, 33.5], [-4.97, 4.27, 31.16], [-3.93, 11.49, 31.12], [-4.9, 9.29, 31.08], [-6.4, 5.22, 28.78], [-4.18, 9.73, 28.79], [-3.67, 5.03, 28.75], [-3.09, 10.08, 26.73], [-3.89, 8.23, 25.51], [-5.16, 5.62, 26.03], [-4.89, 7.65, 35.9], [-7.2, 8.18, 36.22], [-8.16, 6.01, 35.88], [-6.21, 8.67, 33.52], [-7.17, 6.51, 33.53], [-9.52, 7.01, 33.5], [-6.32, 6.96, 31.16], [-8.64, 7.45, 31.12], [-6.25, 11.98, 31.08], [-7.73, 7.88, 28.68], [-5.41, 12.42, 28.69], [-4.95, 7.52, 28.72], [-7.83, 6.01, 26.42], [-5.46, 10.55, 25.67], [-6.1, 8.3, 26.33]], "relaxed_positions_A": [[-5.05, 8.41, 7.0], [-6.73, 6.73, 6.98], [-3.36, 10.1, 9.37], [-5.04, 8.42, 9.37], [-5.05, 8.41, 11.74], [-6.73, 10.1, 11.74], [-6.73, 6.73, 14.12], [-5.05, 8.41, 14.12], [-5.05, 8.41, 16.5], [-3.37, 6.73, 16.5], [-6.73, 6.73, 18.88], [-5.05, 8.41, 18.88], [-5.06, 8.42, 21.26], [-6.75, 6.73, 21.22], [-6.79, 6.76, 23.62], [-5.34, 8.41, 23.4], [-5.05, 11.78, 7.0], [-6.73, 10.1, 6.98], [-6.72, 6.74, 9.37], [-5.04, 11.78, 9.37], [-5.05, 11.78, 11.74], [-10.1, 6.73, 11.74], [-6.73, 10.1, 14.12], [-5.05, 11.78, 14.12], [-5.05, 11.78, 16.5], [-3.37, 10.1, 16.5], [-6.73, 10.1, 18.88], [-5.05, 11.78, 18.88], [-5.05, 11.77, 21.26], [-6.8, 10.12, 21.28], [-6.59, 10.19, 23.83], [-5.05, 11.96, 23.44], [-1.68, 5.05, 7.0], [-3.37, 3.37, 6.98], [0.01, 6.74, 9.37], [-1.68, 5.05, 9.37], [-1.68, 5.05, 11.74], [-3.37, 6.73, 11.74], [-3.37, 3.37, 14.12], [-1.68, 5.05, 14.12], [-1.68, 5.05, 16.5], [0.0, 3.37, 16.5], [-3.37, 3.37, 18.88], [-1.68, 5.05, 18.88], [-1.68, 5.05, 21.24], [-3.39, 3.37, 21.34], [-2.98, 3.48, 23.95], [-1.44, 5.06, 23.38], [-1.68, 8.41, 7.0], [-3.37, 6.73, 6.98], [-3.36, 3.37, 9.37], [-1.68, 8.42, 9.37], [-1.68, 8.41, 11.74], [-3.37, 10.1, 11.74], [-3.37, 6.73, 14.12], [-1.68, 8.41, 14.12], [-1.68, 8.41, 16.5], [0.0, 6.73, 16.5], [-3.37, 6.73, 18.88], [-1.68, 8.41, 18.88], [-1.67, 8.43, 21.32], [-3.37, 6.73, 21.34], [-3.38, 6.74, 23.92], [-1.46, 8.3, 24.2], [-5.05, 5.05, 7.0], [-3.37, 10.1, 6.98], [-3.36, 6.74, 9.37], [-5.04, 5.05, 9.37], [-5.05, 5.05, 11.74], [-6.73, 6.73, 11.74], [-3.37, 10.1, 14.12], [-5.05, 5.05, 14.12], [-5.05, 5.05, 16.5], [-3.37, 3.37, 16.5], [-3.37, 10.1, 18.88], [-5.05, 5.05, 18.88], [-5.06, 5.03, 21.33], [-3.33, 10.08, 21.33], [-3.77, 10.01, 24.03], [-5.2, 5.16, 24.19], [-8.41, 8.41, 7.0], [-0.0, 0.0, 6.98], [-6.72, 10.1, 9.37], [-8.41, 8.42, 9.37], [-8.41, 8.41, 11.74], [0.0, 3.37, 11.74], [0.0, 0.0, 14.12], [-8.41, 8.41, 14.12], [-8.41, 8.41, 16.5], [-6.73, 6.73, 16.5], [0.0, 0.0, 18.88], [-8.41, 8.41, 18.88], [-8.41, 8.41, 21.19], [-10.08, 6.73, 21.24], [-10.08, 6.72, 23.82], [-8.45, 8.57, 24.37], [1.68, 5.05, 7.0], [-0.0, 3.37, 6.98], [-10.09, 6.74, 9.37], [1.69, 5.05, 9.37], [1.68, 5.05, 11.74], [0.0, 6.73, 11.74], [0.0, 3.37, 14.12], [1.68, 5.05, 14.12], [1.68, 5.05, 16.5], [-6.73, 10.1, 16.5], [0.0, 3.37, 18.88], [1.68, 5.05, 18.88], [1.69, 5.05, 21.21], [0.08, 3.33, 21.29], [-0.13, 3.28, 23.8], [1.76, 4.91, 24.29], [-1.68, 1.68, 7.0], [-0.0, 6.73, 6.98], [0.01, 3.37, 9.37], [-1.68, 1.69, 9.37], [-1.68, 1.68, 11.74], [-3.37, 3.37, 11.74], [0.0, 6.73, 14.12], [-1.68, 1.68, 14.12], [-1.68, 1.68, 16.5], [3.37, 6.73, 16.5], [0.0, 6.73, 18.88], [-1.68, 1.68, 18.88], [-1.67, 1.67, 21.26], [0.02, 6.72, 21.21], [0.08, 6.65, 23.6], [-1.66, 1.45, 23.45], [-6.24, 10.36, 35.89], [1.54, 4.16, 36.22], [0.58, 2.0, 35.87], [-7.56, 11.39, 33.52], [-8.52, 9.22, 33.53], [-0.78, 3.0, 33.49], [-7.67, 9.67, 31.15], [0.1, 3.43, 31.11], [-0.87, 1.23, 31.07], [0.93, 3.86, 28.59], [0.03, 1.68, 28.28], [-6.5, 10.29, 28.46], [-8.78, 8.79, 26.15], [-10.03, 6.69, 25.99], [2.08, 4.73, 26.13], [2.51, 6.32, 35.89], [0.19, 6.85, 36.22], [-0.76, 4.69, 35.87], [1.19, 7.35, 33.52], [0.23, 5.18, 33.53], [-2.12, 5.69, 33.49], [1.08, 5.64, 31.15], [-1.24, 6.13, 31.11], [-2.22, 3.92, 31.07], [-0.36, 6.65, 28.65], [-1.37, 4.41, 28.62], [2.35, 6.22, 28.7], [-0.59, 5.13, 26.33], [-1.38, 2.99, 25.67], [1.19, 7.47, 26.39], [-2.2, 2.28, 35.89], [-1.15, 9.54, 36.22], [-2.11, 7.38, 35.87], [-3.52, 3.31, 33.52], [-1.12, 7.87, 33.53], [-3.47, 8.38, 33.49], [-0.27, 8.33, 31.15], [-2.59, 8.82, 31.11], [-3.57, 6.62, 31.07], [-1.63, 9.27, 28.88], [-2.67, 7.16, 28.28], [-2.21, 2.19, 28.82], [-1.51, 7.76, 25.96], [-2.82, 5.4, 25.67], [-3.59, 3.31, 26.68], [-3.55, 4.98, 35.89], [-5.86, 5.51, 36.22], [-3.45, 10.07, 35.87], [-4.87, 6.0, 33.52], [-2.46, 10.57, 33.53], [-4.82, 11.07, 33.49], [-4.98, 4.29, 31.15], [-3.93, 11.51, 31.11], [-4.91, 9.31, 31.07], [-6.38, 5.23, 28.73], [-4.23, 9.78, 28.8], [-3.66, 5.02, 28.77], [-3.11, 10.04, 26.73], [-3.89, 8.19, 25.58], [-5.17, 5.59, 26.04], [-4.89, 7.67, 35.89], [-7.21, 8.2, 36.22], [-8.17, 6.04, 35.87], [-6.22, 8.69, 33.52], [-7.17, 6.53, 33.53], [-9.53, 7.03, 33.49], [-6.32, 6.98, 31.15], [-8.64, 7.47, 31.11], [-6.26, 12.0, 31.07], [-7.73, 7.87, 28.7], [-5.43, 12.42, 28.72], [-4.97, 7.53, 28.74], [-7.85, 5.98, 26.43], [-5.44, 10.53, 25.79], [-6.11, 8.24, 26.34]], "largest_force_eV_per_A": 0.03}, "run_times": ["structure search with the learned potential PET-MAD and D3 (203 atoms): 293 s on 16 vCPUs (AMD EPYC).", "r²SCAN+rVV10 potentials and edges of a bulk crystal in our DFT code (2 atoms): 5 s on 16 vCPUs (AMD EPYC).", "HSE06 band edges of a bulk crystal in our DFT code (2 atoms): 4 s on 16 vCPUs (AMD EPYC).", "r²SCAN+rVV10 relaxation of a slab in our DFT code, 3 runs (75 to 203 atoms): 37 to 721 s each on 16 vCPUs (Intel Xeon).", "r²SCAN+rVV10 single point of a slab in our DFT code, 3 runs (75 to 203 atoms): 110 to 645 s each on 16 vCPUs (AMD EPYC, Intel Xeon)."]}